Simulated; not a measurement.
{"material": "P4₂/mnm FeF₂(101) on Ibam SiS₂(100)", "family": "junctions of semiconductors and insulators", "design": {"substrate": "SiS2", "film": "FeF2", "fit": 1}, "method": "One abrupt interface between two stoichiometric slabs in vacuum, at 0 K, with the film strained to the substrate. Indices are on the axes of each space group's standard setting. Each crystal was relaxed beforehand in r²SCAN+rVV10 in VASP. The learned potential PET-MAD ranked its faces and endings, and with D3 chose the arrangement, and but for magnetic metals and some other magnets set the film's thinning and inner displacements and each slab's far face, which DFT holds as they are. r²SCAN+rVV10 in our DFT code (PAW, 480 eV, dipole correction) relaxed up to 6 Å on each side of the interface, and the same atoms of each slab alone, for up to three pairs of endings. The values are those of the pair with the highest work of separation less the cost of its two cuts, which is the potential's less what the bare slabs gain in DFT. Band edges are those of the unstrained bulk crystals in HSE06, plus any spin–orbit shift from r²SCAN in VASP, lined up by the atoms' potentials in each slab's middle, and followed to the interface along any field there.", "check_against_measurements": {"summary": "The valence offsets were compared with published measurements on 103 pairs, whatever face was measured, and the conduction offsets on 40, many of them derived from measured gaps. They were 0.91 and 0.93 eV off (root mean square). Half of the valence offsets were within 0.38 eV, but 19 missed by over 1 eV, and the worst by 3.9 eV. Sorted afterwards, those with a face that is said to be made neutral by a partly filled plane, or with a warning of a field, did no better than predicting no change, and those with a gap of over 6 eV were about 1.2 eV off. The work and the dipole are unchecked. About a fifth of the library was added after this comparison: most of its magnets, ordered alloys and semimetals, every crystal of over 24 atoms, and those with Pr, Nd or a noble gas.", "properties": {"valence offset": {"bar": "missed, with a mean error in a change of 0.92 eV, against a bar of 0.35 and 1.76 for predicting no change", "least_change_taken_as_resolved": "0.95 eV"}, "conduction offset": {"bar": "missed, with a mean error in a change of 0.70 eV, against a bar of 0.35 and 1.42 for predicting no change", "least_change_taken_as_resolved": "0.95 eV"}}}, "known_limit": "Our DFT code often warns that a k-mesh, which is shifted off Γ, lacks the crystal's symmetry. For 107 bulk crystals with that warning, the HSE06 gaps were within 0.1 eV of VASP's. Its effect on the slabs is untested.", "warnings": ["HSE06 can miss a magnet's gap by over 1 eV. It makes those of iron(III)'s and chromium(III)'s oxides too wide, and those of manganese(II)'s compounds too narrow.", "Nothing tests how far the two crystals would react in time, or whether this interface could be grown. Other faces, endings or oxygen contents can give very different values."], "caution": "Some of these results are doubtful; see the notes after them.", "substrate": {"formula": "SiS2", "space_group": "Ibam", "lattice_lengths_A": [5.58, 9.494, 5.525], "face": "(100)", "cells_in_the_ending": 1, "outer_planes_before_relaxing": "S₂, Si₂ at 1.2 Å, S₂ at 2.3 Å, S₂ at 2.8 Å", "on_the_relaxed_bare_face": "each element's outermost atom lies at a depth of 0.0 Å for S and 1.2 Å for Si", "hse06_gap_eV": 3.88, "r2scan_rvv10_gap_without_spin_orbit_coupling_eV": 3.13, "spin_orbit_coupling_included": false, "bare_ionisation_energy_eV": 6.87, "bare_electron_affinity_eV": 2.99}, "film": {"formula": "FeF2", "space_group": "P4_2/mnm", "lattice_lengths_A": [4.618, 4.618, 3.331], "face": "(101)", "cells_in_the_ending": 1, "outer_planes_before_relaxing": "F₂, Fe₂ at 0.8 Å, F₂ at 1.6 Å, F₂ at 2.7 Å", "on_the_relaxed_bare_face": "each element's outermost atom lies at a depth of 0.0 Å for F and 0.8 Å for Fe", "space_group_note": "The group is that without the spins. The cell was relaxed in a magnetic order of lower symmetry.", "note": "The lattice lengths are the unstrained crystal's, and the bare levels the strained film's.", "hse06_gap_eV": 3.71, "r2scan_rvv10_gap_without_spin_orbit_coupling_eV": 1.29, "spin_orbit_coupling_included": false, "bare_ionisation_energy_eV": 5.98, "bare_electron_affinity_eV": 2.27}, "fit": "2 cells of FeF₂(101) on 1 of SiS₂(100), with [10-1] along [001], in 52.4 Å² and 150 atoms; the film is strained by +2.8% and −3.0% in the plane and +0.0% along its normal", "values": {"valence_offset_eV": 1.71, "conduction_offset_eV": 1.54, "work_of_separation_J_per_m2": 0.24, "shortest_distance_across_A": 2.69, "interface_dipole_eV": 0.82, "alignment": "staggered (type II), with the lower conduction edge in SiS₂ and the higher valence edge in FeF₂"}, "standard_errors": {}, "definitions": {"valence_offset_eV": "The film's valence edge less the substrate's.", "conduction_offset_eV": "The film's conduction edge less the substrate's.", "work_of_separation_J_per_m2": "The energy to part the interface into two relaxed slabs, with the film still strained.", "shortest_distance_across_A": "The shortest distance between an atom of the substrate and one of the film.", "interface_dipole_eV": "How far joining raises the film's levels against the substrate's, from where a common vacuum level puts them."}, "search": ["the learned potential PET-MAD, with D3's dispersion, relaxed 32 placings, and has a work of separation of 0.24 J/m² for this one", "SiS₂ ends, before relaxing and in one cell of its face, in S₂, Si₂ at 1.2 Å, S₂ at 2.3 Å, S₂ at 2.8 Å", "FeF₂ ends, before relaxing and in one cell of its face, in F₂, Fe₂ at 0.8 Å, F₂ at 1.6 Å, F₂ at 2.7 Å", "the potential has no spin, and was given Zn in place of Fe"], "other_endings": [], "bonding": "shortest distance across 2.69 Å (Fe–S, the film's atom first); contacts within 1.17 times their covalent radii and 0.7 Å of both atoms' shortest: Fe–S 3.8 per nm² at 2.69 Å", "magnetism": ["bulk FeF₂ is antiferromagnetic, with 3.7 µB on Fe, which came lowest from 7 collinear starts in VASP's r²SCAN before it was relaxed; longer and non-collinear orders weren't tried, and the real crystal's may differ", "in our DFT code's spheres, which differ from VASP's, its magnetic atoms nearest the interface have 3.3 µB on Fe, against 3.3 µB on Fe at the bare face; inside the slab they have 3.4 µB on Fe", "FeF₂'s cells are counted as magnetic ones, and its slab's moments needn't cancel", "with spins started as in the bulk, the joined cell has 0.0 µB, and its parts 0.0"], "moments_of_the_structures_atoms_bohr_magnetons": [-0.0, 0.0, -0.0, 0.0, 0.0, -0.0, 0.0, 0.0, 0.0, -0.0, 0.0, -0.0, -0.0, 0.0, -0.0, 0.0, -0.0, 0.0, -0.0, 0.0, 0.0, 0.0, 0.0, -0.0, 0.0, -0.0, -0.0, 0.0, -0.0, 0.0, 0.0, -0.0, -0.0, 0.0, 0.0, -0.0, -0.0, 0.0, 0.0, -0.0, -0.01, 0.01, 0.01, -0.01, 3.31, -3.31, -0.02, 0.02, -0.03, 0.03, 3.39, -3.39, -0.02, 0.02, -0.01, 0.01, 3.4, -3.39, -0.01, 0.01, -0.01, 0.01, 3.41, -3.4, -0.01, 0.01, -0.01, 0.01, 3.41, -3.4, -0.01, 0.01, -0.01, 0.01, 3.41, -3.4, -0.01, 0.01, -0.01, 0.01, 3.41, -3.4, -0.01, 0.01, -0.0, 0.0, 3.37, -3.37, -0.01, 0.01, -0.0, 0.0, 3.33, -3.33, 0.03, -0.02, 0.01, -0.01, 3.31, -3.31, -0.02, 0.02, -0.03, 0.03, 3.39, -3.39, -0.02, 0.02, -0.01, 0.01, 3.4, -3.39, -0.01, 0.01, -0.01, 0.01, 3.41, -3.4, -0.01, 0.01, -0.01, 0.01, 3.41, -3.4, -0.01, 0.01, -0.01, 0.01, 3.41, -3.4, -0.01, 0.01, -0.01, 0.01, 3.41, -3.4, -0.01, 0.01, -0.01, 0.01, 3.38, -3.38, -0.01, 0.01, -0.01, 0.01, 3.3, -3.3, 0.02, -0.03], "structure": {"cell_A": [[5.525, 0.0, 0.0], [0.0, 9.494, 0.0], [0.0, 0.0, 57.6]], "symbols": "S S Si Si S S S S Si Si S S S S Si Si S S S S Si Si S S S S Si Si S S S S Si Si S S S S Si Si S S F F Fe Fe F F F F Fe Fe F F F F Fe Fe F F F F Fe Fe F F F F Fe Fe F F F F Fe Fe F F F F Fe Fe F F F F Fe Fe F F F F Fe Fe F F F F Fe Fe F F F F Fe Fe F F F F Fe Fe F F F F Fe Fe F F F F Fe Fe F F F F Fe Fe F F F F Fe Fe F F F F Fe Fe F F F F Fe Fe F F", "substrate_atoms": 42, "positions_from_the_learned_potential_A": [[2.78, 8.35, 6.82], [0.02, 1.13, 6.83], [1.4, 9.48, 7.98], [4.16, 9.48, 7.99], [2.78, 1.13, 9.14], [0.02, 8.33, 9.13], [0.01, 3.62, 9.68], [2.77, 5.87, 9.69], [4.15, 4.74, 10.86], [1.39, 4.74, 10.86], [0.01, 5.87, 12.03], [2.77, 3.61, 12.02], [2.76, 8.37, 12.49], [-0.0, 1.13, 12.49], [1.38, 0.0, 13.65], [4.14, 0.0, 13.65], [2.76, 1.13, 14.82], [-0.0, 8.37, 14.82], [-0.0, 3.62, 15.28], [2.76, 5.88, 15.28], [4.14, 4.75, 16.44], [1.38, 4.75, 16.44], [-0.0, 5.88, 17.61], [2.76, 3.62, 17.61], [2.76, 8.37, 18.07], [-0.0, 1.13, 18.07], [1.38, 0.0, 19.23], [4.14, 0.0, 19.23], [2.76, 1.13, 20.4], [-0.0, 8.37, 20.4], [0.03, 3.63, 20.88], [2.79, 5.88, 20.88], [4.17, 4.75, 22.05], [1.41, 4.75, 22.05], [0.03, 5.88, 23.23], [2.79, 3.63, 23.23], [2.81, 8.37, 23.76], [0.04, 1.16, 23.76], [1.42, 0.02, 24.92], [4.18, 0.03, 24.92], [2.8, 1.17, 26.06], [0.04, 8.37, 26.06], [2.13, 0.31, 50.78], [4.89, 9.26, 50.78], [3.32, 8.48, 50.0], [0.56, 1.09, 50.0], [4.42, 2.13, 49.35], [1.65, 2.7, 49.35], [0.43, 0.34, 48.14], [3.19, 9.23, 48.14], [1.53, 8.31, 47.46], [4.29, 1.26, 47.46], [2.65, 2.12, 46.68], [5.41, 2.72, 46.68], [4.23, 0.33, 45.62], [1.49, 9.25, 45.64], [5.32, 8.35, 44.84], [2.56, 1.23, 44.84], [0.89, 2.12, 44.05], [3.63, 2.69, 44.03], [2.34, 0.33, 42.92], [5.12, 9.25, 42.94], [3.43, 8.35, 42.14], [0.67, 1.23, 42.13], [4.53, 2.12, 41.35], [1.74, 2.69, 41.33], [0.45, 0.33, 40.22], [3.23, 9.25, 40.24], [1.54, 8.35, 39.44], [4.31, 1.23, 39.43], [2.64, 2.12, 38.65], [5.38, 2.69, 38.63], [4.08, 0.33, 37.52], [1.34, 9.25, 37.54], [5.18, 8.35, 36.74], [2.42, 1.23, 36.73], [0.75, 2.12, 35.95], [3.49, 2.69, 35.93], [2.19, 0.33, 34.82], [4.98, 9.25, 34.84], [3.29, 8.35, 34.03], [0.53, 1.23, 34.03], [4.38, 2.12, 33.25], [1.6, 2.69, 33.23], [0.44, 0.34, 32.17], [3.2, 9.22, 32.18], [1.54, 8.38, 31.39], [4.3, 1.18, 31.4], [2.64, 2.08, 30.7], [5.41, 2.7, 30.74], [4.19, 0.33, 29.47], [1.43, 9.23, 29.47], [5.27, 8.21, 28.81], [2.51, 1.36, 28.81], [0.92, 2.17, 28.05], [3.69, 2.82, 28.15], [2.13, 5.06, 50.78], [4.89, 4.51, 50.78], [3.32, 3.74, 50.0], [0.56, 5.84, 50.0], [4.42, 6.88, 49.35], [1.65, 7.44, 49.35], [0.43, 5.09, 48.14], [3.19, 4.49, 48.14], [1.53, 3.57, 47.46], [4.29, 6.01, 47.46], [2.65, 6.86, 46.68], [5.41, 7.46, 46.68], [4.23, 5.08, 45.62], [1.49, 4.51, 45.64], [5.32, 3.6, 44.84], [2.56, 5.97, 44.84], [0.89, 6.87, 44.05], [3.63, 7.44, 44.03], [2.34, 5.08, 42.92], [5.12, 4.51, 42.94], [3.43, 3.6, 42.14], [0.67, 5.97, 42.13], [4.53, 6.87, 41.35], [1.74, 7.44, 41.33], [0.45, 5.08, 40.22], [3.23, 4.51, 40.24], [1.54, 3.6, 39.44], [4.31, 5.97, 39.43], [2.64, 6.87, 38.65], [5.38, 7.44, 38.63], [4.08, 5.08, 37.52], [1.34, 4.51, 37.54], [5.18, 3.6, 36.74], [2.42, 5.97, 36.73], [0.75, 6.87, 35.95], [3.49, 7.44, 35.93], [2.19, 5.08, 34.82], [4.98, 4.51, 34.84], [3.29, 3.6, 34.03], [0.53, 5.97, 34.03], [4.38, 6.87, 33.25], [1.6, 7.44, 33.23], [0.45, 5.09, 32.18], [3.22, 4.47, 32.19], [1.56, 3.61, 31.43], [4.33, 5.96, 31.43], [2.65, 6.86, 30.74], [5.4, 7.49, 30.7], [4.23, 5.1, 29.56], [1.47, 4.45, 29.56], [5.3, 3.5, 28.91], [2.54, 6.06, 28.92], [0.92, 6.74, 28.17], [3.67, 7.39, 28.06]], "relaxed_positions_A": [[2.78, 8.35, 6.82], [0.02, 1.13, 6.83], [1.4, 9.48, 7.98], [4.16, 9.48, 7.99], [2.78, 1.13, 9.14], [0.02, 8.33, 9.13], [0.01, 3.62, 9.68], [2.77, 5.87, 9.69], [4.15, 4.74, 10.86], [1.39, 4.74, 10.86], [0.01, 5.87, 12.03], [2.77, 3.61, 12.02], [2.76, 8.37, 12.49], [0.0, 1.13, 12.49], [1.38, 0.0, 13.65], [4.14, 0.0, 13.65], [2.76, 1.13, 14.82], [0.0, 8.37, 14.82], [0.0, 3.62, 15.28], [2.76, 5.88, 15.28], [4.14, 4.75, 16.44], [1.38, 4.75, 16.44], [0.0, 5.88, 17.61], [2.76, 3.62, 17.61], [2.76, 8.37, 18.07], [0.0, 1.13, 18.07], [1.38, 0.0, 19.23], [4.14, 0.0, 19.23], [2.76, 1.13, 20.4], [0.0, 8.37, 20.4], [0.03, 3.63, 20.88], [2.79, 5.88, 20.88], [4.17, 4.75, 22.05], [1.41, 4.75, 22.05], [0.03, 5.87, 23.23], [2.79, 3.63, 23.23], [2.76, 8.37, 23.73], [-0.0, 1.16, 23.73], [1.38, 0.02, 24.89], [4.14, 0.02, 24.89], [2.76, 1.16, 26.04], [-0.01, 8.38, 26.04], [2.35, 0.31, 50.91], [5.11, 9.26, 50.9], [3.54, 8.48, 50.13], [0.78, 1.09, 50.13], [4.63, 2.13, 49.47], [1.87, 2.69, 49.47], [0.64, 0.34, 48.27], [3.41, 9.23, 48.27], [1.75, 8.31, 47.59], [4.51, 1.26, 47.59], [2.87, 2.11, 46.81], [5.63, 2.71, 46.8], [4.45, 0.33, 45.75], [1.71, 9.25, 45.77], [5.54, 8.34, 44.96], [2.78, 1.22, 44.96], [1.11, 2.12, 44.18], [3.85, 2.69, 44.16], [2.56, 0.33, 43.05], [5.34, 9.25, 43.07], [3.65, 8.34, 42.26], [0.89, 1.22, 42.26], [4.75, 2.12, 41.47], [1.96, 2.69, 41.46], [0.67, 0.33, 40.35], [3.45, 9.25, 40.36], [1.76, 8.34, 39.56], [4.52, 1.22, 39.56], [2.86, 2.12, 38.77], [5.6, 2.69, 38.76], [4.3, 0.33, 37.64], [1.56, 9.25, 37.66], [5.4, 8.34, 36.86], [2.63, 1.22, 36.86], [0.97, 2.12, 36.07], [3.71, 2.69, 36.06], [2.41, 0.33, 34.94], [5.19, 9.25, 34.96], [3.51, 8.34, 34.16], [0.74, 1.22, 34.16], [4.6, 2.12, 33.37], [1.82, 2.69, 33.36], [0.56, 0.32, 32.24], [3.32, 9.24, 32.24], [1.61, 8.37, 31.43], [4.37, 1.19, 31.43], [2.63, 2.07, 30.68], [5.42, 2.7, 30.74], [4.23, 0.31, 29.45], [1.47, 9.26, 29.45], [5.24, 8.25, 28.71], [2.48, 1.31, 28.71], [0.76, 2.18, 28.0], [3.52, 2.84, 28.16], [2.35, 5.06, 50.91], [5.11, 4.51, 50.9], [3.54, 3.73, 50.13], [0.78, 5.83, 50.13], [4.63, 6.88, 49.47], [1.87, 7.44, 49.47], [0.64, 5.08, 48.27], [3.41, 4.48, 48.27], [1.75, 3.56, 47.59], [4.51, 6.01, 47.59], [2.87, 6.86, 46.81], [5.63, 7.46, 46.8], [4.45, 5.07, 45.75], [1.71, 4.5, 45.77], [5.54, 3.6, 44.96], [2.78, 5.97, 44.96], [1.11, 6.87, 44.18], [3.85, 7.44, 44.16], [2.56, 5.07, 43.05], [5.34, 4.5, 43.07], [3.65, 3.6, 42.26], [0.89, 5.97, 42.26], [4.75, 6.87, 41.47], [1.96, 7.44, 41.46], [0.67, 5.07, 40.35], [3.45, 4.5, 40.36], [1.76, 3.6, 39.56], [4.52, 5.97, 39.56], [2.86, 6.87, 38.77], [5.6, 7.44, 38.76], [4.3, 5.07, 37.64], [1.56, 4.5, 37.66], [5.4, 3.6, 36.86], [2.63, 5.97, 36.86], [0.97, 6.87, 36.07], [3.71, 7.44, 36.06], [2.41, 5.07, 34.94], [5.19, 4.5, 34.96], [3.51, 3.6, 34.16], [0.74, 5.97, 34.16], [4.6, 6.87, 33.37], [1.82, 7.44, 33.36], [0.59, 5.06, 32.25], [3.35, 4.5, 32.26], [1.65, 3.59, 31.46], [4.41, 5.97, 31.47], [2.66, 6.86, 30.74], [5.39, 7.49, 30.68], [4.24, 5.08, 29.56], [1.48, 4.47, 29.56], [5.23, 3.53, 28.85], [2.47, 6.03, 28.85], [0.76, 6.72, 28.17], [3.52, 7.38, 28.01]], "largest_force_eV_per_A": 0.051}, "notes_on_the_results": {"warnings": ["FeF₂'s d shells can be filled in several ways of nearly equal energy, and no lower one was sought, in the bulk or in a slab. Its gap and the work are less sure for that."]}, "run_times": ["structure search with the learned potential PET-MAD and D3 (150 atoms): 251 s on 16 vCPUs (AMD EPYC).", "r²SCAN+rVV10 potentials and edges of a bulk crystal in our DFT code, 2 runs (6 atoms): 4 to 6 s each on 16 vCPUs (AMD EPYC).", "HSE06 band edges of a bulk crystal in our DFT code, 2 runs (6 atoms): 7 to 11 s each on 16 vCPUs (AMD EPYC).", "r²SCAN+rVV10 relaxation of a slab in our DFT code, 3 runs (42 to 150 atoms): 147 to 1,732 s each on 16 vCPUs (Intel Xeon).", "r²SCAN+rVV10 single point of a slab in our DFT code, 3 runs (42 to 150 atoms): 18 to 449 s each on 16 vCPUs (Intel Xeon)."]}